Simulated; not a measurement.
{"formula": "Ba3SrPa2O9", "space_group": "C2", "property": "orbital make-up of the electronic states", "method": {"name": "r²SCAN, with Löwdin's projections of the states", "program": "our DFT code", "known_error": "In our tests on 61 crystals, our DFT code and VASP agreed within 0.05 eV on a centre and 1 point on a share nine times in ten, but another choice of orbitals often changes a share by 10 to 60% of itself, and typically moves a centre by 0.1 eV, or by 0.3 for an early metal's d and 0.7 for a metal's p."}, "notes": ["Our DFT code projects the states on free atoms' orbitals, made orthogonal by Löwdin's method, and our own script averages over energy, so counts and shares are approximate.", "A shell's centre is the mean energy of the middle 80% of its filled states, over all its element's atoms, and its marks are the means around their 10% and 90% points. Its count includes its share of the bonds, so a formally empty shell has one too.", "What a shell has below the lowest energy that is counted, as in the 2s bands of N, O and F, is left out, so its count can be short.", "Energies are from the valence-band top, and states are counted down to −12 eV, or −17 for Ba 5p. A shell may have gaps between its marks, so its centre is a mean and needn't be a level. Weight in a distant band can pull a mark far out, and the centre too.", "In reality the 5f states of Pa are much changed by spin–orbit coupling and by correlation, which are left out, so their figures are only a rough guide.", "The shares of the highest filled and the lowest empty state are means over any states that are degenerate with them. Those within 0.3 eV can differ, since a flatter band nearby can outweigh that state.", "The rest of the states lies in shells that aren't named, such as most elements' outer s, or in no orbital, as between the atoms. Most metals' empty p shells aren't projected on, so their neighbours' counts and shares take in part of that weight.", "The empty d shells of Ba and Sr are projected on for the shares, and not for the counts.", "The d shells of Ba, Sr and Pa are wide enough to take in part of the neighbours' states, so their weight in the filled states can be too high.", "These states are calculated without spin–orbit coupling, which would split Ba 5p.", "The remaining notes are on the crystal's structure and ground state.", "Few compounds of Pa have been made, so a missing competing phase is likelier than usual.", "Where empty 5f levels set the gap, that in r²SCAN can be far narrower than a hybrid functional's, and we haven't tested it against measurement.", "With spin–orbit coupling a gap in r²SCAN is usually too narrow, so it needn't be nearer the real one than the gap without."], "structure": {"cell": {"a": 10.737, "b": 6.327, "c": 7.782, "beta": 90.78}, "sites": [["Ba", "2a", 0, 0, 0], ["Ba", "4c", 0.1583, 0.4833, 0.66], ["Sr", "2b", 0, 0.9749, 0.5], ["Pa", "4c", 0.1722, 0.4894, 0.1631], ["O", "2a", 0, 0.5695, 0], ["O", "4c", 0.0689, 0.2618, 0.3052], ["O", "4c", 0.1371, 0.7173, 0.356], ["O", "4c", 0.1576, 0.8947, 0.7241], ["O", "4c", 0.2145, 0.2449, 0.9633]], "relaxed_in": "r²SCAN", "starting_structure": "a guess, made by putting other elements into another crystal's structure, and relaxing or resizing it with learned potentials"}, "values": {"filled_shells": {"Ba 5p": {"electrons_per_atom": 5.9, "centre_eV": -11.04, "lower_mark_eV": -11.3, "upper_mark_eV": -10.5}, "Pa 6d": {"electrons_per_atom": 1.7, "centre_eV": -2.66, "lower_mark_eV": -4.7, "upper_mark_eV": -1.7}, "Pa 5f": {"electrons_per_atom": 1.5, "centre_eV": -1.45, "lower_mark_eV": -2.4, "upper_mark_eV": -0.4}, "O 2p": {"electrons_per_atom": 4.9, "centre_eV": -1.59, "lower_mark_eV": -3.0, "upper_mark_eV": -0.4}}, "shares_within_0.3_eV_of_the_valence_band_top_percent": {"O 2p": 81, "Pa 5f": 7, "Ba 5d": 2, "Sr 4d": 1, "the rest": 9}, "shares_within_0.3_eV_of_the_conduction_band_bottom_percent": {"Pa 5f": 95, "Ba 5d": 3, "O 2p": 1, "the rest": 1}, "shares_of_the_highest_filled_state_percent": {"O 2p": 84, "Pa 5f": 7, "Ba 5d": 1, "the rest": 8}, "shares_of_the_lowest_empty_state_percent": {"Pa 5f": 92, "Ba 5d": 6, "the rest": 1}}, "ground_state": {"method": "r²SCAN", "program": "our DFT code", "energy_above_hull_meV_per_atom": 0, "magnetic_order": "none"}, "notes_on_the_results": {"notes": ["The highest energy at which Ba 5p holds most of the states is −10.74 eV, and the next band begins 7.30 eV above that.", "The remaining notes are on the crystal's structure and ground state.", "The crystal's relaxation began in space group P1 with 15 atoms in the primitive cell, and ended within 0.03 Å of the higher symmetry of space group C2."]}, "run_times": {"this_property": ["Our DFT code, r²SCAN single point with density of states, 2 runs (15 atoms, 100 k-points, 700-point k-mesh for the density of states): 93 s to 4.5 min each on 16 vCPUs.", "Of these, the runs added for the analysis of the shells (methods run: r²SCAN) used 72 vCPU-minutes.", "Of these, the runs added for the analysis of the band edges (methods run: r²SCAN) used 25 vCPU-minutes.", "A calculation may also rest on runs that weren't added for it."]}}